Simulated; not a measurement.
{"material": "amorphous Si₁₇Se₆₈.₁Te₁₄.₉", "family": "chalcogenide glasses", "design": {"Ge": 0, "As": 0, "Sb": 0, "Si": 17, "Ga": 0, "chalcogens": {"Se": 82, "Te": 18}}, "nominal_atomic_percent": {"Si": 17, "Se": 68.06, "Te": 14.94}, "method": "One small cell of this glass, which a learned potential quenched from the melt. r²SCAN-D3 in the DFT code relaxed the atoms without spin, in a cell whose volume the potential had set, and HSE06 was run on the result. A gap lies between a cell's highest filled and lowest empty levels at Γ. The gap without tail states leaves about four orbitals per hundred atoms out of each band. The formation energy is from the elements' crystals, with no correction. The quench is many orders of magnitude faster than any real melt's, and the glass has no hydrogen or pores, so a deposited film may be denser or lighter. This composition may crystallise or unmix when it is really melted. In tests r²SCAN-D3 lowered the potential's resting cells by 20 to 75 meV/atom, so the potential's structures are approximate.", "check_against_measurements": "None of these values has been checked against measurements.", "atoms_in_the_cell": {"Se": 54, "Si": 13, "Te": 12}, "shows_crystalline_order": false, "formation_energy_ev_per_atom": -0.171, "r2scan_gap_ev": 1.282, "r2scan_gap_without_tail_states_ev": 1.678, "hse06_gap_ev": 1.817, "hse06_gap_without_tail_states_ev": 2.264, "relaxation": {"converged": true, "steps": 20, "energy_change_ev": -2.172, "largest_force_left_ev_per_angstrom": 0.053}, "structure_from_the_learned_potential": {"cubic_cell_side_angstrom": 13.764, "positions_angstrom": {"Se": [[4.068, 7.364, 1.227], [7.838, 8.093, 7.151], [1.267, 10.768, 3.209], [2.037, 0.344, 8.017], [3.657, 13.619, 4.685], [1.101, 9.533, 13.35], [8.399, 1.625, 12.945], [4.706, 6.622, 6.424], [1.912, 8.356, 9.762], [10.412, 0.018, 2.995], [1.259, 11.971, 10.771], [3.785, 2.215, 1.873], [11.187, 7.845, 2.634], [4.712, 10.065, 8.103], [2.48, 4.155, 1.396], [6.81, 0.791, 0.748], [7.033, 13.126, 3.858], [9.146, 13.213, 4.905], [12.675, 12.5, 13.659], [11.54, 3.483, 3.697], [4.913, 1.132, 11.239], [11.209, 13.369, 10.148], [8.429, 0.596, 7.793], [12.63, 4.329, 0.814], [6.663, 4.481, 1.497], [0.981, 1.79, 12.573], [7.507, 12.479, 10.818], [5.07, 2.405, 7.112], [5.511, 7.28, 10.091], [13.416, 11.027, 8.066], [1.702, 2.927, 5.605], [10.498, 5.532, 8.637], [8.068, 2.258, 9.455], [0.071, 12.267, 4.557], [2.877, 12.711, 0.362], [4.921, 9.538, 1.51], [7.88, 4.519, 5.881], [10.032, 6.955, 0.78], [12.426, 0.93, 6.455], [11.881, 9.764, 11.136], [9.598, 10.785, 8.344], [7.188, 7.206, 3.563], [9.687, 6.74, 10.503], [0.002, 3.33, 9.027], [5.582, 12.664, 5.646], [4.553, 10.354, 11.894], [0.343, 1.089, 2.195], [9.76, 2.293, 2.744], [10.698, 3.439, 11.657], [12.575, 4.746, 12.232], [4.995, 3.315, 12.186], [9.75, 10.786, 0.41], [8.927, 4.979, 11.856], [13.738, 6.684, 6.93]], "Si": [[5.585, 2.694, 0.554], [0.659, 2.879, 0.796], [11.572, 11.236, 9.401], [5.703, 8.012, 7.932], [9.172, 12.805, 9.293], [7.188, 0.948, 11.119], [3.196, 1.369, 6.335], [0.545, 1.921, 7.297], [2.497, 11.13, 12.515], [4.072, 9.057, 10.063], [0.821, 0.016, 0.238], [13.521, 10.957, 12.184], [6.881, 6.574, 5.741]], "Te": [[12.265, 10.625, 5.784], [0.598, 7.072, 4.503], [11.214, 3.173, 6.231], [2.353, 9.145, 4.842], [6.161, 9.543, 3.747], [10.699, 10.364, 2.779], [5.963, 3.175, 4.838], [1.854, 6.262, 11.23], [2.344, 4.308, 9.376], [5.83, 6.209, 13.53], [11.3, 7.434, 7.09], [8.314, 8.713, 0.078]]}}, "structure_relaxed_by_dft": {"cubic_cell_side_angstrom": 13.764, "positions_angstrom": {"Se": [[4.047, 7.384, 1.443], [7.599, 8.261, 6.973], [0.488, 10.475, 3.109], [2.443, 0.671, 8.115], [3.081, 13.726, 4.443], [1.223, 9.346, 13.581], [8.644, 1.742, 12.849], [4.664, 6.45, 6.417], [1.875, 8.233, 9.914], [10.045, 0.202, 3.114], [1.252, 11.83, 11.052], [4.019, 2.324, 1.91], [11.596, 8.689, 1.853], [4.45, 10.012, 8.103], [2.528, 4.109, 1.373], [7.068, 1.0, 0.707], [6.415, 13.169, 3.129], [8.278, 13.724, 4.58], [12.775, 12.358, 0.18], [11.838, 3.412, 3.707], [5.143, 1.314, 11.284], [11.241, 13.119, 10.361], [8.54, 0.132, 7.836], [12.952, 4.481, 0.721], [7.06, 4.613, 1.443], [0.985, 1.607, 12.55], [7.479, 12.461, 11.005], [5.466, 2.061, 6.567], [5.554, 7.297, 10.033], [13.23, 10.599, 8.188], [1.879, 3.132, 5.636], [10.0, 5.584, 8.206], [8.515, 1.963, 9.348], [13.679, 12.034, 4.762], [2.955, 12.62, 0.511], [4.875, 9.546, 1.725], [7.915, 4.573, 5.746], [10.08, 7.335, 0.693], [12.663, 1.09, 6.892], [11.935, 9.547, 11.509], [9.554, 10.379, 8.863], [7.307, 7.313, 3.547], [9.691, 6.661, 10.334], [0.239, 3.539, 9.134], [4.934, 12.33, 4.767], [4.586, 10.198, 11.981], [0.44, 1.104, 2.211], [9.962, 2.509, 2.595], [11.076, 3.432, 11.357], [12.746, 4.811, 12.149], [5.245, 3.512, 12.219], [9.369, 11.186, 0.724], [9.072, 4.755, 11.488], [13.527, 6.978, 7.04]], "Si": [[5.809, 2.893, 0.587], [0.774, 2.803, 0.711], [11.603, 10.949, 9.722], [5.528, 8.007, 7.854], [9.207, 12.527, 9.528], [7.38, 0.964, 11.104], [3.34, 1.459, 6.161], [0.837, 2.164, 7.44], [2.578, 10.987, 12.72], [4.007, 8.967, 10.106], [0.893, 13.662, 0.324], [13.556, 10.773, 12.496], [6.814, 6.556, 5.622]], "Te": [[11.756, 11.063, 6.088], [0.444, 6.557, 4.634], [11.503, 3.263, 6.194], [2.011, 8.72, 4.192], [6.009, 9.462, 4.02], [10.047, 10.328, 3.064], [6.026, 3.439, 4.419], [2.083, 6.253, 11.52], [2.631, 4.239, 9.822], [5.842, 6.31, 13.717], [11.029, 7.431, 6.839], [8.243, 9.084, 13.751]]}}, "run_times": ["a learned potential's quench at 0.5 K/ps in LAMMPS, 4 melts to a run, 4 runs (400 to 401 atoms): 5,250 to 6,535 s each on 4 vCPUs (AMD EPYC).", "a learned potential's quench of 6 small cells in LAMMPS (81 atoms): 289 s on 4 vCPUs (AMD EPYC).", "r²SCAN-D3 relaxation, 6 runs (79 to 81 atoms): 166 to 1,282 s each on 16 vCPUs (AMD EPYC, Intel Xeon).", "r²SCAN-D3 single point, 6 runs (79 to 81 atoms): 9 to 15 s each on 16 vCPUs (AMD EPYC).", "HSE06 single point, 6 runs (79 to 81 atoms): 33 to 86 s each on 16 vCPUs (AMD EPYC, Intel Xeon)."]}